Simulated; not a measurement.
{"series": "Paramagnetic pairs with an interstitial H in orthorhombic Si₂N₂O, at the charge -1", "what_changes": "its partner (a small v is a vacancy)", "about": "These values are gathered from the members' own records, and the series may have further members that aren't given here. A pair of members is compared in the methods that have both. The methods disagree on it if two put it in opposite orders, each by more than any stated margin, and it's otherwise too close to tell if one is within that margin. Signs are counted likewise. A percentage is null where the mean size is within the margin. Agreement between methods doesn't show that they're right.", "quantities": [{"quantity": "the principal hyperfine coupling of ¹⁴N, for the shell and along the axis where it's largest in HSE06, in MHz", "methods_and_checks": ["These are calculated by DFT in VASP, in HSE06, a dielectric-dependent PBE0, r²SCAN and PBEsol, all at HSE06's static structure, with no spin–orbit coupling. Even in the hybrids, a small isotropic part can be off by tens of per cent or more for that reason, as each record's tests on radicals show. Each cell has one k-point. For the same spin density a coupling goes as 1/S. Against measured couplings, HSE06's median error in size was 7% for nuclei other than transition-metal guests' own, which passed our check, and 39% for those, which missed it: d³ and d⁵ ions were too small, and the d⁷ and d⁸ ions of Co, Ni and Cu too large."], "members": [{"member": "Al_Si, S = 1/2", "note": "never the lowest charge", "HSE06": 14.2, "DD-PBE0": 14.4, "r²SCAN": 17.3, "PBEsol": 14.3}, {"member": "B_Si, S = 1/2", "note": "never the lowest charge", "HSE06": 8.3, "DD-PBE0": 8.42, "r²SCAN": 10.1, "PBEsol": 8.34}, {"member": "C_N, S = 1/2", "note": "never the lowest charge", "HSE06": 11.1, "DD-PBE0": 11.0, "r²SCAN": 12.1, "PBEsol": 11.8}, {"member": "F_O, S = 1/2", "note": "never the lowest charge", "HSE06": 23.5, "DD-PBE0": 23.6, "r²SCAN": 24.6, "PBEsol": 23.5}, {"member": "N_O, S = 1/2", "note": "never the lowest charge", "HSE06": 108.0, "DD-PBE0": 109.0, "r²SCAN": 114.0, "PBEsol": 105.0}, {"member": "O_N, S = 1/2", "note": "never the lowest charge", "HSE06": 61.9, "DD-PBE0": 62.3, "r²SCAN": 64.8, "PBEsol": 60.6}, {"member": "P_Si, S = 1/2", "note": "never the lowest charge", "HSE06": 24.5, "DD-PBE0": 24.8, "r²SCAN": 27.1, "PBEsol": 23.1}, {"member": "v_N, S = 1/2", "note": "never the lowest charge", "HSE06": 42.7, "DD-PBE0": 43.1, "r²SCAN": 44.3, "PBEsol": 41.0}], "agreement": {"margin": 1.0, "all methods": {"on_each_member's_sign": {"agree": 8, "disagree": 0}, "on_each_pair's_order": {"agree": 27, "disagree": 0, "too_close_to_tell": 1}}, "DD-PBE0 against HSE06": {"on_each_member's_sign": {"agree": 8, "disagree": 0}, "on_each_pair's_order": {"agree": 27, "disagree": 0, "too_close_to_tell": 1}, "mean_difference": 0.302, "mean_absolute_difference_as_percent_of_the_mean_size": 0.9, "mean_absolute_difference_in_changes_between_members_as_percent_of_their_mean_size": 1.0}, "r²SCAN against HSE06": {"on_each_member's_sign": {"agree": 8, "disagree": 0}, "on_each_pair's_order": {"agree": 27, "disagree": 0, "too_close_to_tell": 1}, "mean_difference": 2.51, "mean_absolute_difference_as_percent_of_the_mean_size": 6.8, "mean_absolute_difference_in_changes_between_members_as_percent_of_their_mean_size": 4.8}, "PBEsol against HSE06": {"on_each_member's_sign": {"agree": 8, "disagree": 0}, "on_each_pair's_order": {"agree": 27, "disagree": 0, "too_close_to_tell": 1}, "mean_difference": -0.82, "mean_absolute_difference_as_percent_of_the_mean_size": 2.8, "mean_absolute_difference_in_changes_between_members_as_percent_of_their_mean_size": 3.9}}}, {"quantity": "the principal hyperfine coupling of ¹⁷O, for the shell and along the axis where it's largest in HSE06, in MHz", "methods_and_checks": ["These are calculated by DFT in VASP, in HSE06, a dielectric-dependent PBE0, r²SCAN and PBEsol, all at HSE06's static structure, with no spin–orbit coupling. Even in the hybrids, a small isotropic part can be off by tens of per cent or more for that reason, as each record's tests on radicals show. Each cell has one k-point. For the same spin density a coupling goes as 1/S. Against measured couplings, HSE06's median error in size was 7% for nuclei other than transition-metal guests' own, which passed our check, and 39% for those, which missed it: d³ and d⁵ ions were too small, and the d⁷ and d⁸ ions of Co, Ni and Cu too large."], "members": [{"member": "Al_Si, S = 1/2", "note": "never the lowest charge", "HSE06": -30.3, "DD-PBE0": -30.4, "r²SCAN": -35.5, "PBEsol": -31.4}, {"member": "B_Si, S = 1/2", "note": "never the lowest charge", "HSE06": -36.1, "DD-PBE0": -36.5, "r²SCAN": -43.3, "PBEsol": -36.0}, {"member": "C_N, S = 1/2", "note": "never the lowest charge", "HSE06": -57.3, "DD-PBE0": -57.6, "r²SCAN": -62.1, "PBEsol": -57.7}, {"member": "F_O, S = 1/2", "note": "never the lowest charge", "HSE06": -9.5, "DD-PBE0": -9.55, "r²SCAN": -11.2, "PBEsol": -9.52}, {"member": "N_O, S = 1/2", "note": "never the lowest charge", "HSE06": -36.0, "DD-PBE0": -36.3, "r²SCAN": -36.9, "PBEsol": -37.0}, {"member": "O_N, S = 1/2", "note": "never the lowest charge", "HSE06": -158.0, "DD-PBE0": -161.0, "r²SCAN": -165.0, "PBEsol": -142.0}, {"member": "P_Si, S = 1/2", "note": "never the lowest charge", "HSE06": -26.3, "DD-PBE0": -27.0, "r²SCAN": -32.1, "PBEsol": -21.6}, {"member": "v_N, S = 1/2", "note": "never the lowest charge", "HSE06": -15.6, "DD-PBE0": -15.6, "r²SCAN": -18.2, "PBEsol": -15.5}], "agreement": {"margin": 1.0, "all methods": {"on_each_member's_sign": {"agree": 8, "disagree": 0}, "on_each_pair's_order": {"agree": 27, "disagree": 0, "too_close_to_tell": 1}}, "DD-PBE0 against HSE06": {"on_each_member's_sign": {"agree": 8, "disagree": 0}, "on_each_pair's_order": {"agree": 27, "disagree": 0, "too_close_to_tell": 1}, "mean_difference": -0.606, "mean_absolute_difference_as_percent_of_the_mean_size": 1.3, "mean_absolute_difference_in_changes_between_members_as_percent_of_their_mean_size": 2.0}, "r²SCAN against HSE06": {"on_each_member's_sign": {"agree": 8, "disagree": 0}, "on_each_pair's_order": {"agree": 27, "disagree": 0, "too_close_to_tell": 1}, "mean_difference": -4.4, "mean_absolute_difference_as_percent_of_the_mean_size": 9.5, "mean_absolute_difference_in_changes_between_members_as_percent_of_their_mean_size": 6.3}, "PBEsol against HSE06": {"on_each_member's_sign": {"agree": 8, "disagree": 0}, "on_each_pair's_order": {"agree": 27, "disagree": 0, "too_close_to_tell": 1}, "mean_difference": 2.3, "mean_absolute_difference_as_percent_of_the_mean_size": 6.3, "mean_absolute_difference_in_changes_between_members_as_percent_of_their_mean_size": 11.7}}}, {"quantity": "the principal hyperfine coupling of ²⁹Si, for the shell and along the axis where it's largest in HSE06, in MHz", "methods_and_checks": ["These are calculated by DFT in VASP, in HSE06, a dielectric-dependent PBE0, r²SCAN and PBEsol, all at HSE06's static structure, with no spin–orbit coupling. Even in the hybrids, a small isotropic part can be off by tens of per cent or more for that reason, as each record's tests on radicals show. Each cell has one k-point. For the same spin density a coupling goes as 1/S. Against measured couplings, HSE06's median error in size was 7% for nuclei other than transition-metal guests' own, which passed our check, and 39% for those, which missed it: d³ and d⁵ ions were too small, and the d⁷ and d⁸ ions of Co, Ni and Cu too large."], "members": [{"member": "Al_Si, S = 1/2", "note": "never the lowest charge", "HSE06": -2.08, "DD-PBE0": -2.09, "r²SCAN": -2.35, "PBEsol": -1.82}, {"member": "B_Si, S = 1/2", "note": "never the lowest charge", "HSE06": -3.14, "DD-PBE0": -3.14, "r²SCAN": -3.72, "PBEsol": -3.14}, {"member": "C_N, S = 1/2", "note": "never the lowest charge", "HSE06": -93.1, "DD-PBE0": -90.3, "r²SCAN": -99.1, "PBEsol": -111.0}, {"member": "F_O, S = 1/2", "note": "never the lowest charge", "HSE06": -324.0, "DD-PBE0": -324.0, "r²SCAN": -331.0, "PBEsol": -325.0}, {"member": "N_O, S = 1/2", "note": "never the lowest charge", "HSE06": -124.0, "DD-PBE0": -121.0, "r²SCAN": -137.0, "PBEsol": -122.0}, {"member": "O_N, S = 1/2", "note": "never the lowest charge", "HSE06": -520.0, "DD-PBE0": -521.0, "r²SCAN": -523.0, "PBEsol": -512.0}, {"member": "P_Si, S = 1/2", "note": "never the lowest charge", "HSE06": -24.0, "DD-PBE0": -23.6, "r²SCAN": -24.4, "PBEsol": -25.6}, {"member": "v_N, S = 1/2", "note": "never the lowest charge", "HSE06": -414.0, "DD-PBE0": -416.0, "r²SCAN": -424.0, "PBEsol": -393.0}], "agreement": {"margin": 1.0, "all methods": {"on_each_member's_sign": {"agree": 8, "disagree": 0}, "on_each_pair's_order": {"agree": 28, "disagree": 0}}, "DD-PBE0 against HSE06": {"on_each_member's_sign": {"agree": 8, "disagree": 0}, "on_each_pair's_order": {"agree": 28, "disagree": 0}, "mean_difference": 0.399, "mean_absolute_difference_as_percent_of_the_mean_size": 0.6, "mean_absolute_difference_in_changes_between_members_as_percent_of_their_mean_size": 0.8}, "r²SCAN against HSE06": {"on_each_member's_sign": {"agree": 8, "disagree": 0}, "on_each_pair's_order": {"agree": 28, "disagree": 0}, "mean_difference": -5.03, "mean_absolute_difference_as_percent_of_the_mean_size": 2.7, "mean_absolute_difference_in_changes_between_members_as_percent_of_their_mean_size": 2.4}, "PBEsol against HSE06": {"on_each_member's_sign": {"agree": 8, "disagree": 0}, "on_each_pair's_order": {"agree": 28, "disagree": 0}, "mean_difference": 1.34, "mean_absolute_difference_as_percent_of_the_mean_size": 3.4, "mean_absolute_difference_in_changes_between_members_as_percent_of_their_mean_size": 5.0}}}]}